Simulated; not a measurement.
{"formula": "Th8HfS17", "space_group": "C2/m", "property": "magnetic ground state among collinear orders", "method": {"name": "r²SCAN", "program": "dft", "known_error": "On metals with no moment on V to Ni or in an f shell in our tests, it told rightly whether a magnet has a net moment or is an antiferromagnet in 4 of 7, gave moments to 7 of 18 that have no magnetic order, and made weak magnets' moments several times too large. Its competing phases and elements may have used any of our builds. Put on one zero, their energies agreed within 0.13 meV per atom in nine of ten, but about one magnetic run in fifty ended in another state."}, "notes": ["The moments are spins alone, and a site's is that within a sphere whose radius is about 0.4 of its atom's shortest bond.", "A label such as Th2 counts that element's sites, in the structure's order.", "The values with spin–orbit coupling rest on a further run, with no atom moved and the spins started along c. All the others leave it out.", "r²SCAN can give a metal moments that are too large, or that the real one lacks, and can choose the wrong order."], "caution": "Some of these results are doubtful; see the notes after them.", "structure": {"cell": {"a": 13.616, "b": 8.772, "c": 10.77, "beta": 101.03}, "sites": [["Th", "4i", 0.2064, 0, 0.4578], ["Th", "4i", 0.3176, 0, 0.9806], ["Th", "8j", 0.0565, 0.2447, 0.7055], ["Hf", "2a", 0, 0, 0], ["S", "2c", 0, 0, 0.5], ["S", "4i", 0.0613, 0, 0.2317], ["S", "4i", 0.2062, 0, 0.7232], ["S", "4i", 0.306, 0, 0.2464], ["S", "4i", 0.4797, 0, 0.8348], ["S", "8j", 0.1267, 0.3024, 0.4703], ["S", "8j", 0.1337, 0.1924, 0.972]], "relaxed_in": "r²SCAN", "starting_structure": "a guess, made by putting other elements into another crystal's structure, and relaxing or resizing it with learned potentials"}, "values": {"magnetic_order": "ferromagnetic", "kind_of_order_is_decided_in_this_method": false, "net_moment_μB_per_formula_unit": 1.08, "magnetisation_T": 0.02, "site_moments_μB": {"Th2": 0.03, "Th3": 0.05, "Hf": 0.17}, "spin_polarisation_at_fermi_level_percent": -35, "with_spin_orbit": {"sizes_of_spin_moments_μB": {"Hf": 0.18}, "net_spin_moment_μB_per_formula_unit": 1.09}, "without_it_on_the_same_k_points": {"sizes_of_spin_moments_μB": {"Hf": 0.18}, "net_spin_moment_μB_per_formula_unit": 1.12}, "list_of_orders": [{"order": "spins opposed in all of the Hf–Hf pairs at 8.10 Å and all at 10.77 Å", "energy_meV_per_magnetic_atom": -1.1}, {"order": "spins opposed in none of the Hf–Hf pairs at 8.10 Å and all at 10.77 Å", "energy_meV_per_magnetic_atom": -1.0}, {"order": "parallel spins", "energy_meV_per_magnetic_atom": 0}, {"order": "spins opposed in half of the Hf–Hf pairs at 8.10 Å and all at 10.77 Å", "energy_meV_per_magnetic_atom": 1.7}]}, "ground_state": {"method": "r²SCAN", "program": "dft", "energy_above_hull_meV_per_atom": 23}, "notes_on_the_results": {"notes": ["By their coarse meshes of k-points, the list's energies can be several meV off.", "The polarisation is averaged over about 0.1 eV, and is negative since it favours the minority spin.", "The magnetic order is undecided, since the lowest states are too close to rank with confidence. One of them has opposed spins and no net moment, and the values are for another.", "This is the lowest state found from seven collinear starts. The list's distances and energies, per Hf, are from rougher runs with fewer k-points, on the structure relaxed from parallel spins. With the full k-points, and relaxed only where that promised a gain, the best other state lies 2.4 meV per Hf higher. Most of the moment lies outside the spheres of the atoms that count as magnetic, so these energies aren't couplings between those atoms' spins. The list leaves out further states, from +3.1 up.", "The ground state's Fermi level lies about 0.3 eV above a gap of about 1.8 eV, with 2 electrons between them for every 26 atoms. It isn't a half-metal: the minority spin has a gap of 1.90 eV, but the Fermi level lies 0.24 eV above it."]}}